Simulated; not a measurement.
{"formula": "Ca4RuIr2", "space_group": "C2/m", "property": "plasma frequency and Fermi velocity", "method": {"name": "r²SCAN", "program": "The DFT code and BoltzTraP2 26.3.1", "known_error": "In our tests on 28 metals, its plasma frequencies missed the measured ones by 13% in the median and were mostly too high, most of all in the magnets Fe and FeSn, at 1.7 and 2.6 times the measured."}, "notes": ["BoltzTraP2 interpolated the bands from 15736 irreducible k-points. The sums over the Fermi surface are at 300 K, without spin–orbit coupling. The plasma frequency is Drude's, unscreened. All electrons are taken to have one mean free path λ, which isn't calculated. Correlations that make electrons heavier are left out."], "values": {"plasma_frequency_eV": 3.72, "rms_fermi_velocity_1e5_m_per_s": 6.43, "resistivity_times_mean_free_path_1e-16_ohm_m2": 25.3, "lowest_plasma_frequency_eV": 1.73, "highest_plasma_frequency_eV": 5.95, "resistivity_times_mean_free_path_along_best_axis_1e-16_ohm_m2": 10.5, "resistivity_times_mean_free_path_along_worst_axis_1e-16_ohm_m2": 90.0}, "structure": {"cell": {"a": 11.317, "b": 4.992, "c": 7.364, "beta": 129.61}, "sites": [["Ca", "4i", 0.3277, 0, 0.4498], ["Ca", "4i", 0.3406, 0, 0.9754], ["Ru", "2a", 0, 0, 0], ["Ir", "4i", 0.0026, 0, 0.6701]], "relaxed_in": "r²SCAN", "starting_structure": "a guess, made by putting other elements into another crystal's structure, and relaxing or resizing it with learned potentials"}, "ground_state": {"method": "r²SCAN", "program": "dft", "energy_above_hull_meV_per_atom": 2, "magnetic_order": "none"}, "notes_on_the_results": {"notes": ["The plasma frequency is 5.95 eV along c, 1.79 along b and 1.73 normal to the bc plane, with a root mean square of 3.72. On their own k-mesh, these sums have 0.29 states per eV and atom at the Fermi level.", "The resistivity times λ is 10.5 × 10⁻¹⁶ Ω m² along c, 82.9 along b and 90.0 normal to the bc plane, with a harmonic mean of 25.3."]}, "run_times": {"this_property": ["r²SCAN single point with band energies, 22 runs (7 atoms, 288 k-points): from 7 s (bands at 137 k-points) to 34 s (bands at 1,967 k-points) on 16 vCPUs (AMD EPYC), summing to 8.6 min.", "BoltzTraP2, band interpolation and Boltzmann transport, 4 runs (7 atoms, 4 bands): from 5 s (137 irreducible k-points) to 37 s (2,646 irreducible k-points) on 4 vCPUs (AMD EPYC), summing to 57 s.", "BoltzTraP2, band interpolation and Boltzmann transport, 2 runs (7 atoms, 4 bands): 2.5 min (7,473 irreducible k-points) and 14 min (15,736 irreducible k-points) on 32 vCPUs (AMD EPYC).", "Together these used 11 vCPU-hours."]}}